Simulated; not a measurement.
{"formula": "Hf2ZrRh4Si4", "space_group": "Immm", "property": "Bader charges", "method": {"name": "r²SCAN, with Bader's analysis of the density", "program": "our DFT code", "known_error": "In our tests on over 100 crystals, our DFT code's and VASP's mean charges of an element differed by 0.01 e in the median, and by about 0.3 e at most, in perchlorates, where our DFT code's match a calculation with all the electrons."}, "notes": ["Sites are numbered by element in the order of the structure's list, and are given only where an element's atoms differ by 0.05 e or more.", "A Bader charge is not an oxidation state: in a salt it's usually smaller, and in an alloy it also counts how the atoms share the space.", "Our own script averages the atoms' charges, and gives any maximum of the density on a bond between two like atoms of a non-metal or metalloid to those atoms.", "Electrons between the atoms, as in an electride, count as an atom's unless the density has a maximum there.", "The values leave out spin–orbit coupling."], "values": {"mean_charges_e": {"Hf": 1.71, "Zr": 1.67, "Rh": -1.12, "Si": -0.15}, "charges_of_unlike_sites_e": {"Si1": -0.62, "Si2": 0.31}, "mean_basin_volumes_Å3": {"Hf": 12.8, "Zr": 14.6, "Rh": 18.0, "Si": 14.4}}, "structure": {"cell": {"a": 3.835, "b": 6.831, "c": 12.967}, "sites": [["Hf", "4i", 0, 0, 0.3772], ["Zr", "2b", 0, 0.5, 0.5], ["Rh", "8l", 0, 0.2028, 0.1728], ["Si", "4g", 0, 0.3122, 0], ["Si", "4j", 0.5, 0, 0.2188]], "relaxed_in": "r²SCAN", "starting_structure": "a guess, made by putting other elements into another crystal's structure, and relaxing or resizing it with learned potentials"}, "ground_state": {"method": "r²SCAN", "program": "our DFT code", "energy_above_hull_meV_per_atom": 9, "magnetic_order": "none"}, "run_times": {"this_property": ["Our DFT code, r²SCAN single point with Bader charges (11 atoms, 540 k-points): 51 s on 4 vCPUs (AMD EPYC)."]}}